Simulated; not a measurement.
{"film": "amorphous InGaZnO₄ of low density (4.75 g/cm³)", "defect": "one added Cl", "method": "Plane-wave PAW DFT in our DFT code, at the one k-point (¼, ¼, ¼) and at the film's own fixed lattice. r²SCAN found the structures, with the middle of a smooth cutoff at 330 eV in the searches and then at 540 eV. HSE06, DD-PBE0 and HISS are single points at those structures, at 510 eV. DD-PBE0 has 1/ε∞ = 0.337 of exact exchange, by the film's calculated ε∞, and HISS is a double range-separated hybrid. An even number of electrons was relaxed without spin, and then tested for a lower magnetic state in r²SCAN, but not in the hybrids. \"HSE06, relaxed\" is no single point, but has each structure converged again in HSE06. At each charge DFT relaxed starting structures about the site. Where a first round of those gave a form of the wanted sort, with an even number of electrons, a learned potential proposed more. The lowest form of that sort was taken, which needn't be the lowest in the cell. Where hops were searched, it then settled, step by step, into any lower minimum that it reaches with its charge kept, either over less than 0.2 eV or, if that minimum is no hop away, by a way no higher than its lowest hop. The film wasn't annealed about it. Only the ion Cl⁻ was searched, between the film's atoms or in the place of an O that it pushes out. The first starts lay within about 3.5 Å of the chosen O, and were followed wherever they relaxed to. A hop moves the defect by over 1.5 Å, or changes which anions are bonded to each other. It keeps its charge all the way, and in r²SCAN has a barrier back of at least 0.15 eV. Ways on which the charge leaves for a band weren't aimed at, and don't count. A move of under 2.5 Å counts only if the ion both loses a metal and gains one. Changing places with an O was hardly searched. A hop may only cross the void that it's in, and leaving that can take several times as much, so the lowest doesn't show how mobile it is. A hop's barrier is r²SCAN's highest saddle over the start, with no zero-point energy or correction for images. Where it has several, those within 0.1 eV of that one were tested too, and some lower ones, as where its prefactor is large. Its rate adds the waiting time over any of them that lengthens the wait by a quarter or more in some method. An untested one may still be the slowest. A rate is along that one way, and counts no time in any minimum but the start. A hop's end may fall further. A single hop may be undone, so these aren't the activation energies of diffusion. Rates are from harmonic transition-state theory with quantum modes and no thermal expansion, times Skodje and Truhlar's tunnelling factor for a parabolic barrier. A prefactor is one saddle's rate divided by exp(−barrier/kT), so it includes the zero-point energy, which the barrier leaves out. Every method's rate has r²SCAN's prefactor, in which any other mode within 15 cm⁻¹ of zero counts as 15. A hop is a site's lowest of its sort in r²SCAN, even where the defect would sooner ionise. A site has no value where none of that sort was converged, and may have none where its search suggests a lower one, so those that have one needn't be typical. Nor has it one in a method in which the hop is shallow, with a filled level at its start or a counted saddle over the conduction edge or within 0.3 eV of it. Of a site's hops that end with the same sort of bonds among anions, only the lowest counts, and none does where a lower way was left unjoined. Two sites that lead to one form and hop count once. Each quantity is over the sites that have it in all the methods shown, if there are at least four, and a method that lacks over a fifth of its sites isn't shown. Any groups are by the metals about the defect's anion at the start.", "film's_making": "The film is modelled by 8 cubic, periodic and stoichiometric cells of 168 atoms, with no surface and no hydrogen of their own. A learned potential cooled each from a melt, at 10 K/ps from 1,900 to 700 K, in a swollen box that it then released, which left it less dense, with wider voids. r²SCAN relaxed the cells to zero pressure, though a cube keeps a shear stress of about 1 GPa, and aged them: it put a vacancy (neutral, and +2) or a proton at each O, or a hydride beside each metal atom, relaxed, undid that and relaxed again, and kept any form that was over 0.04 eV lower with no O–O or metal–metal bond. A wider search can still find lower ones. A sputtered or ALD film isn't made so, and its structure may differ.", "known_errors": {"hops": "At 14 sites of seven such defects in two compositions, r²SCAN's search was repeated with about twice the starts and paths. Two, of F and Cl in an O's place, found lower starts and hadn't ended. Of the others' 14 lowest barriers, eight stayed within 0.05 eV, and six fell, by 3 to 23%, so a lower hop is often missed. Converged again in cells four times as large, in r²SCAN at the lower cutoff, 13 barriers moved by 0.06 eV (root mean square; 4% of their mean), and one of them by about 20%. Another, which moves 26 atoms, didn't converge there. At the same structures, 94 r²SCAN barriers, none of them O₂'s, differed in VASP by 0.05 eV (root mean square; 4% of their mean), and the oxide ion's by 9%. Against the RPA at the same structures, 131 barriers of F, Cl, N₂ and the oxide ion differed by 8% in r²SCAN, 4% in HSE06, 5% in DD-PBE0 and 14% in HISS (root mean squares, over their mean of 1.3 eV). These defects' prefactors weren't tested, and nor was the harmonic approximation."}, "lab_check": {"hops": "We know of no measured barrier or rate that is surely this defect's, so these values are unchecked."}, "density_g/cm³": 4.75, "sites": "8 in 8 cells, each an O that was chosen at random, apart from its cell's others", "sites_at_which_a_hop_was_found,_by_charge": {"−1": 8}, "the barrier of the lowest hop found at charge −1 (Cl moves to another place), in eV": {"sites": 6, "mean": {"r²SCAN": 0.81, "HSE06": 0.84, "DD-PBE0": 0.85, "HISS": 0.87, "HSE06, relaxed": 0.84}, "standard_deviation": {"r²SCAN": 0.55, "HSE06": 0.53, "DD-PBE0": 0.54, "HISS": 0.54, "HSE06, relaxed": 0.52}, "least": {"r²SCAN": 0.31, "HSE06": 0.38, "HSE06, relaxed": 0.39}, "most": {"r²SCAN": 1.56, "HSE06": 1.54, "DD-PBE0": 1.62, "HISS": 1.66, "HSE06, relaxed": 1.57}, "note": "Those that have it needn't be typical."}, "log10 of the rate per second of the lowest hop found at charge −1 (Cl moves to another place), at 100 °C": {"sites": 6, "mean": {"r²SCAN": 1.2, "HSE06": 0.7, "DD-PBE0": 0.5, "HISS": 0.2, "HSE06, relaxed": 0.7}, "standard_deviation": {"r²SCAN": 7.4, "HSE06": 7.3, "DD-PBE0": 7.4, "HISS": 7.2, "HSE06, relaxed": 7.1}}, "log10 of the rate per second of the lowest hop found at charge −1 (Cl moves to another place), at 250 °C": {"sites": 6, "mean": {"r²SCAN": 4.3, "HSE06": 4.0, "DD-PBE0": 3.8, "HISS": 3.6, "HSE06, relaxed": 3.9}, "standard_deviation": {"r²SCAN": 5.3, "HSE06": 5.2, "DD-PBE0": 5.3, "HISS": 5.2, "HSE06, relaxed": 5.1}}, "log10 of the rate per second of the lowest hop found at charge −1 (Cl moves to another place), at 400 °C": {"sites": 6, "mean": {"r²SCAN": 6.1, "HSE06": 5.8, "DD-PBE0": 5.7, "HISS": 5.5, "HSE06, relaxed": 5.8}, "standard_deviation": {"r²SCAN": 4.2, "HSE06": 4.1, "DD-PBE0": 4.1, "HISS": 4.1, "HSE06, relaxed": 4.0}}}